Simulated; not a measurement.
{"formula": "Mn2Pd5As", "space_group": "Pbam", "property": "magnetic ground state among collinear orders", "method": {"name": "r²SCAN", "program": "dft", "known_error": "On metals of V to Ni other than oxides and halides in our tests, it told rightly whether a magnet has a net moment or is an antiferromagnet in 82 of 96, made strong magnets' net moments 14% too large on average, and gave moments to 13 of 22 that have no magnetic order. Its competing phases and elements may have used any of our builds. Put on one zero, their energies agreed within 0.13 meV per atom in nine of ten, but about one magnetic run in fifty ended in another state."}, "notes": ["The moments are spins alone, and a site's is that within a sphere whose radius is about 0.4 of its atom's shortest bond.", "A label such as Pd2 counts that element's sites, in the structure's order.", "Plain r²SCAN's moments in the antiferromagnetic metals that we tested were about right where the measured ones are large, but 1 to 2 μB too high where those are about 2 μB or less. Plain r²SCAN also gives moments, small or large, to many metals that have no magnetic order."], "caution": "Some of these results are doubtful; see the notes after them.", "structure": {"cell": {"a": 5.464, "b": 10.658, "c": 4.132}, "sites": [["Mn", "4g", 0.1713, 0.1435, 0], ["Pd", "2b", 0, 0, 0.5], ["Pd", "4g", 0.188, 0.3948, 0], ["Pd", "4h", 0.0735, 0.7392, 0.5], ["As", "2d", 0, 0.5, 0.5]], "relaxed_in": "r²SCAN", "starting_structure": "a guess, made by putting other elements into another crystal's structure, and relaxing or resizing it with learned potentials"}, "values": {"magnetic_order": "antiferromagnetic", "kind_of_order_is_decided_in_this_method": true, "net_moment_μB_per_formula_unit": 0.0, "site_moments_μB": {"Mn": [4.25, -4.25], "Pd2": [0.1, -0.1], "Pd3": [0.19, -0.19]}, "list_of_orders": [{"order": "the ground state's order (spins opposed in none of the Mn–Mn pairs at 3.55 Å, all at 3.59 Å and none at 4.13 Å)", "energy_meV_per_magnetic_atom": -18.0}, {"order": "spins opposed in half of the Mn–Mn pairs at 3.55 Å, none at 3.59 Å and none at 4.13 Å", "energy_meV_per_magnetic_atom": -15.5}, {"order": "spins opposed in half of the Mn–Mn pairs at 3.55 Å, all at 3.59 Å and none at 4.13 Å", "energy_meV_per_magnetic_atom": -13.4}, {"order": "spins opposed in none of the Mn–Mn pairs at 3.55 Å, none at 3.59 Å and all at 4.13 Å", "energy_meV_per_magnetic_atom": -12.4}, {"order": "spins opposed in all of the Mn–Mn pairs at 3.55 Å, all at 3.59 Å and none at 4.13 Å", "energy_meV_per_magnetic_atom": -8.2}, {"order": "parallel spins", "energy_meV_per_magnetic_atom": 0}]}, "ground_state": {"method": "r²SCAN", "program": "dft", "energy_above_hull_meV_per_atom": 20}, "notes_on_the_results": {"notes": ["By their coarse meshes of k-points, the list's energies can be several meV off.", "Spins are parallel out to 3.55 Å, and opposed in all of the Mn–Mn pairs at 3.59 Å and in none at 4.13 Å. The spins form (010) layers 2.3 to 3.1 Å apart, two up and two down.", "This is the lowest state found from 13 collinear starts. The list's distances and energies, per Mn, are from rougher runs with fewer k-points, on the structure relaxed from parallel spins. With the full k-points, and relaxed only where that promised a gain, this state lies 18.3 meV per Mn below parallel spins. Relaxing this order promised next to no gain, so its structure is the one to which the parallel start relaxed. The list leaves out further states, from −11.7 up."]}}